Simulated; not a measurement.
{"formula": "Sr2AgSi3", "space_group": "Fddd", "property": "Bader charges", "method": {"name": "r²SCAN, with Bader's analysis of the density", "program": "our DFT code", "known_error": "In our tests on over 100 crystals, our DFT code's and VASP's mean charges of an element differed by 0.01 e in the median, and by about 0.3 e at most, in perchlorates, where our DFT code's match a calculation with all the electrons."}, "notes": ["A Bader charge is not an oxidation state: in a salt it's usually smaller, and in an alloy it also counts how the atoms share the space.", "Our own script averages the atoms' charges, and gives any maximum of the density on a bond between two like atoms of a non-metal or metalloid to those atoms.", "Electrons between the atoms, as in an electride, count as an atom's unless the density has a maximum there."], "values": {"mean_charges_e": {"Sr": 1.39, "Ag": -0.69, "Si": -0.7}, "mean_basin_volumes_Å3": {"Sr": 19.6, "Ag": 26.4, "Si": 26.0}}, "structure": {"origin_choice": 2, "cell": {"a": 8.448, "b": 14.641, "c": 18.563}, "sites": [["Sr", "16g", 0.125, 0.125, 0.0006], ["Sr", "16g", 0.125, 0.125, 0.5006], ["Ag", "16f", 0.125, 0.2919, 0.125], ["Si", "16f", 0.125, 0.4632, 0.125], ["Si", "32h", 0.1169, 0.2941, 0.8764]], "relaxed_in": "r²SCAN", "starting_structure": "a guess, made by putting other elements into another crystal's structure, and relaxing or resizing it with learned potentials"}, "ground_state": {"method": "r²SCAN", "program": "our DFT code", "energy_above_hull_meV_per_atom": 0, "magnetic_order": "none"}, "run_times": {"this_property": ["Our DFT code, r²SCAN single point with Bader charges (24 atoms, 192 k-points): 31 s on 16 vCPUs (Intel Xeon)."]}}